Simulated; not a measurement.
{"material": "P-3c1 Mg₄Nb₂O₉(0001) on Pnma BaSi₂O₅(100)", "family": "junctions of semiconductors and insulators", "design": {"substrate": "BaSi2O5", "film": "Mg4Nb2O9", "fit": 1}, "method": "One abrupt interface between two stoichiometric slabs in vacuum, at 0 K, with the film strained to the substrate. Indices are on the axes of each space group's standard setting. Each crystal was relaxed beforehand in r²SCAN+rVV10 in VASP. The learned potential PET-MAD ranked its faces and endings, and with D3 chose the arrangement, and but for magnetic metals and some other magnets set the film's thinning and inner displacements and each slab's far face, which DFT holds as they are. r²SCAN+rVV10 in our DFT code (PAW, 480 eV, dipole correction) relaxed up to 6 Å on each side of the interface, and the same atoms of each slab alone, for up to three pairs of endings. The values are those of the pair with the highest work of separation less the cost of its two cuts, which is the potential's less what the bare slabs gain in DFT. Band edges are those of the unstrained bulk crystals in HSE06, plus any spin–orbit shift from r²SCAN in VASP, lined up by the atoms' potentials in each slab's middle, and followed to the interface along any field there.", "check_against_measurements": {"summary": "The valence offsets were compared with published measurements on 103 pairs, whatever face was measured, and the conduction offsets on 40, many of them derived from measured gaps. They were 0.91 and 0.93 eV off (root mean square). Half of the valence offsets were within 0.38 eV, but 19 missed by over 1 eV, and the worst by 3.9 eV. Sorted afterwards, those with a face that is said to be made neutral by a partly filled plane, or with a warning of a field, did no better than predicting no change, and those with a gap of over 6 eV were about 1.2 eV off. The work and the dipole are unchecked. About a fifth of the library was added after this comparison: most of its magnets, ordered alloys and semimetals, every crystal of over 24 atoms, and those with Pr, Nd or a noble gas.", "properties": {"valence offset": {"bar": "missed, with a mean error in a change of 0.92 eV, against a bar of 0.35 and 1.76 for predicting no change", "least_change_taken_as_resolved": "0.95 eV"}, "conduction offset": {"bar": "missed, with a mean error in a change of 0.70 eV, against a bar of 0.35 and 1.42 for predicting no change", "least_change_taken_as_resolved": "0.95 eV"}}}, "warnings": ["Only those faces of BaSi₂O₅ that have small cells were tried, so it may have one of lower energy.", "Only those faces of Mg₄Nb₂O₉ that have small cells were tried, so it may have one of lower energy.", "Nothing tests how far the two crystals would react in time, or whether this interface could be grown. Other faces, endings or oxygen contents can give very different values."], "caution": "Some of these results are doubtful; see the notes after them.", "substrate": {"formula": "BaSi2O5", "space_group": "Pnma", "lattice_lengths_A": [13.518, 7.658, 4.581], "face": "(100)", "cells_in_the_ending": 1, "outer_planes_before_relaxing": "Ba, O₂ at 0.6 Å, Si₂O at 1.8 Å, O₂ at 2.4 Å", "on_the_relaxed_bare_face": "each element's outermost atom lies at a depth of 0.0 Å for Ba, 0.3 Å for O and 1.6 Å for Si", "hse06_gap_eV": 6.68, "r2scan_rvv10_gap_without_spin_orbit_coupling_eV": 5.45, "spin_orbit_coupling_included": true, "bare_ionisation_energy_eV": 6.08, "bare_electron_affinity_eV": -0.6}, "film": {"formula": "Mg4Nb2O9", "space_group": "P-3c1", "lattice_lengths_A": [5.138, 5.138, 13.939], "face": "(0001)", "cells_in_the_ending": 1, "outer_planes_before_relaxing": "Mg, O₃ at 0.9 Å, Nb at 1.7 Å, Mg at 2.4 Å", "on_the_relaxed_bare_face": "each element's outermost atom lies at a depth of 0.0 Å for Mg, 0.4 Å for O and 1.1 Å for Nb", "note": "The lattice lengths are the unstrained crystal's, and the bare levels the strained film's.", "hse06_gap_eV": 5.25, "r2scan_rvv10_gap_without_spin_orbit_coupling_eV": 4.14, "spin_orbit_coupling_included": true, "bare_ionisation_energy_eV": 7.24, "bare_electron_affinity_eV": 1.99}, "fit": "3 cells of Mg₄Nb₂O₉(0001) on 2 of BaSi₂O₅(100), with [1-100] along [01-1], in 70.2 Å² and 231 atoms; the film is strained by +2.9% and −0.6% in the plane and −0.6% along its normal", "values": {"valence_offset_eV": 0.82, "conduction_offset_eV": -0.61, "work_of_separation_J_per_m2": 1.29, "shortest_distance_across_A": 2.01, "interface_dipole_eV": 1.97, "alignment": "straddling (type I), with the lower conduction edge in Mg₄Nb₂O₉ and the higher valence edge in Mg₄Nb₂O₉"}, "standard_errors": {}, "definitions": {"valence_offset_eV": "The film's valence edge less the substrate's.", "conduction_offset_eV": "The film's conduction edge less the substrate's.", "work_of_separation_J_per_m2": "The energy to part the interface into two relaxed slabs, with the film still strained.", "shortest_distance_across_A": "The shortest distance between an atom of the substrate and one of the film.", "interface_dipole_eV": "How far joining raises the film's levels against the substrate's, from where a common vacuum level puts them."}, "search": ["the learned potential PET-MAD, with D3's dispersion, relaxed 32 placings, and has a work of separation of 1.39 J/m² for this one", "BaSi₂O₅ ends, before relaxing and in one cell of its face, in Ba, O₂ at 0.6 Å, Si₂O at 1.8 Å, O₂ at 2.4 Å", "Mg₄Nb₂O₉ ends, before relaxing and in one cell of its face, in Mg, O₃ at 0.9 Å, Nb at 1.7 Å, Mg at 2.4 Å"], "other_endings": [], "bonding": "shortest distance across 2.01 Å (Mg–O, the film's atom first); contacts within 1.17 times their covalent radii and 0.7 Å of both atoms' shortest: Mg–O 5.7 per nm² at 2.01–2.13 Å, O–Ba 10.0 per nm² at 2.53–3.19 Å", "structure": {"cell_A": [[4.581, 7.658, 0.0], [-4.581, 7.658, 0.0], [0.0, 0.0, 53.76]], "symbols": "Ba O O O Si Si O O O O Si Si O O O Ba Ba O O O Si Si O O O O Si Si O O O Ba Ba O O O Si Si O O O O Si Si O O O Ba Ba O O O Si Si O O O O Si Si O O O Ba Ba O O O Si Si O O O O Si Si O O O Ba Ba O O O Si Si O O O O Si Si O O O Ba Mg O O O Nb Mg O O O Mg Nb O O O Mg Mg O O O Nb Mg O O O Mg Nb O O O Mg Mg O O O Nb Mg O O O Mg Nb O O O Mg Mg O O O Nb Mg O O O Mg Nb O O O Mg Mg O O O Nb Mg O O O Mg Nb O O O Mg Mg O O O Nb Mg O O O Mg Nb O O O Mg Mg O O O Nb Mg O O O Mg Nb O O O Mg Mg O O O Nb Mg O O O Mg Nb O O O Mg Mg O O O Nb Mg O O O Mg Nb O O O Mg", "substrate_atoms": 96, "positions_from_the_learned_potential_A": [[-1.32, 9.57, 7.08], [1.18, 3.42, 7.42], [-3.4, 8.07, 7.42], [0.2, 5.74, 8.4], [0.65, 7.28, 8.68], [0.65, 4.21, 8.68], [-0.7, 11.09, 9.21], [-0.7, 8.06, 9.21], [1.59, 4.27, 10.03], [1.59, 7.21, 10.03], [-1.66, 8.02, 10.53], [-1.66, 11.13, 10.53], [-2.1, 9.57, 10.81], [-1.08, 11.76, 11.85], [3.5, 7.38, 11.85], [1.0, 5.74, 12.42], [-1.0, 9.57, 13.6], [1.08, 3.55, 14.17], [-3.5, 7.94, 14.17], [2.15, 5.74, 15.19], [1.67, 7.29, 15.48], [1.67, 4.2, 15.48], [-1.59, 11.03, 15.98], [-1.59, 8.11, 15.98], [0.7, 4.28, 16.8], [0.7, 7.21, 16.8], [-0.62, 8.03, 17.29], [-0.62, 11.11, 17.29], [-0.14, 9.57, 17.59], [-1.21, 11.76, 18.61], [3.37, 7.38, 18.61], [1.29, 5.74, 19.18], [-1.29, 9.57, 20.36], [1.2, 3.64, 21.0], [-3.34, 7.84, 21.01], [0.19, 5.86, 22.01], [0.61, 7.42, 22.26], [0.65, 4.32, 22.3], [-0.79, 11.01, 22.68], [-0.76, 8.14, 22.76], [1.63, 4.47, 23.62], [1.57, 7.48, 23.59], [-1.85, 8.18, 23.99], [-1.86, 10.96, 23.92], [-2.67, 9.56, 23.73], [-1.18, 11.05, 25.34], [3.38, 7.17, 25.44], [0.62, 6.29, 25.79], [3.26, 9.57, 7.08], [1.18, 11.08, 7.42], [1.18, 8.07, 7.42], [0.2, 13.4, 8.4], [-3.93, 7.28, 8.68], [0.65, 11.87, 8.68], [-0.7, 3.43, 9.21], [3.88, 8.06, 9.21], [1.59, 11.93, 10.03], [-2.99, 7.21, 10.03], [2.92, 8.02, 10.53], [-1.66, 3.47, 10.53], [2.48, 9.57, 10.81], [-1.08, 4.11, 11.85], [-1.08, 7.38, 11.85], [1.0, 13.4, 12.42], [-1.0, 1.91, 13.6], [1.08, 11.21, 14.17], [1.08, 7.94, 14.17], [-2.43, 5.74, 15.19], [-2.91, 7.29, 15.48], [1.67, 11.86, 15.48], [-1.59, 3.38, 15.98], [2.99, 8.11, 15.98], [0.7, 11.94, 16.8], [-3.88, 7.21, 16.8], [3.96, 8.03, 17.29], [-0.62, 3.46, 17.29], [-0.14, 1.91, 17.59], [-1.21, 4.11, 18.61], [-1.21, 7.38, 18.61], [-3.29, 5.74, 19.18], [3.29, 9.57, 20.36], [1.18, 11.14, 20.91], [1.18, 8.04, 20.94], [0.18, 13.31, 22.03], [-3.91, 7.18, 22.32], [0.6, 11.74, 22.24], [-0.66, 3.5, 22.85], [3.96, 8.02, 22.86], [1.53, 11.63, 23.58], [-2.93, 6.99, 23.65], [3.0, 8.05, 24.16], [-1.61, 3.46, 24.15], [2.79, 9.59, 24.61], [-1.25, 4.38, 25.41], [-1.21, 8.1, 25.43], [0.62, 12.82, 25.81], [0.39, 2.11, 46.68], [0.38, 9.07, 46.39], [-1.22, 11.41, 46.38], [-2.52, 8.92, 46.4], [1.93, 4.68, 45.59], [-1.1, 9.8, 45.02], [-1.32, 2.88, 44.09], [-2.65, 10.85, 44.09], [0.63, 10.56, 44.11], [0.39, 2.16, 43.24], [1.96, 4.69, 42.59], [-2.77, 8.96, 41.78], [3.54, 9.08, 41.79], [0.5, 3.75, 41.8], [-1.11, 9.8, 40.86], [0.43, 2.16, 40.39], [-2.49, 10.67, 39.46], [0.36, 10.55, 39.45], [-1.18, 8.22, 39.44], [1.94, 4.72, 38.66], [-1.09, 9.8, 37.96], [0.64, 3.98, 37.16], [-2.63, 8.75, 37.15], [-1.33, 11.63, 37.15], [0.4, 2.15, 36.36], [1.96, 4.72, 35.65], [-1.04, 2.89, 34.87], [-4.08, 8.22, 34.87], [-2.77, 10.66, 34.85], [-1.11, 9.82, 33.93], [0.43, 2.15, 33.46], [0.36, 9.08, 32.52], [-1.18, 11.4, 32.52], [-2.49, 8.96, 32.53], [1.93, 4.7, 31.73], [-1.09, 9.79, 31.05], [-1.34, 2.91, 30.23], [-2.62, 10.84, 30.23], [0.61, 10.54, 30.24], [0.4, 2.16, 29.28], [2.12, 4.61, 28.75], [-2.66, 8.91, 27.91], [3.43, 9.3, 27.92], [0.67, 3.82, 27.86], [-1.16, 9.67, 26.85], [0.39, 12.32, 46.68], [0.38, 3.97, 46.39], [-1.22, 6.31, 46.38], [2.06, 11.47, 46.4], [-2.65, 7.24, 45.59], [-1.1, 4.7, 45.02], [-1.32, 13.1, 44.09], [-2.65, 5.75, 44.09], [0.63, 5.46, 44.11], [0.39, 12.37, 43.24], [-2.62, 7.25, 42.59], [1.81, 11.51, 41.78], [-1.04, 11.63, 41.79], [0.5, 13.96, 41.8], [-1.11, 4.7, 40.86], [0.43, 12.37, 40.39], [-2.49, 5.56, 39.46], [0.36, 5.44, 39.45], [-1.18, 3.11, 39.44], [-2.64, 7.27, 38.66], [-1.09, 4.7, 37.96], [0.64, 14.19, 37.16], [1.95, 11.3, 37.15], [-1.33, 6.52, 37.15], [0.4, 12.36, 36.36], [-2.62, 7.27, 35.65], [-1.04, 13.1, 34.87], [0.5, 10.77, 34.87], [-2.77, 5.56, 34.85], [-1.11, 4.72, 33.93], [0.43, 12.36, 33.46], [0.36, 3.97, 32.52], [-1.18, 6.3, 32.52], [2.09, 11.51, 32.53], [-2.66, 7.24, 31.72], [-1.07, 4.72, 31.04], [-1.27, 13.09, 30.25], [-2.63, 5.76, 30.25], [0.67, 5.41, 30.24], [0.44, 12.39, 29.38], [-2.52, 7.26, 28.71], [1.69, 11.49, 27.93], [-0.98, 11.51, 27.96], [0.48, 14.09, 28.01], [-1.11, 4.25, 27.42], [0.39, 7.21, 46.68], [0.38, 14.18, 46.39], [3.36, 8.86, 46.38], [2.06, 6.37, 46.4], [1.93, 9.79, 45.59], [3.48, 7.25, 45.02], [-1.32, 7.99, 44.09], [1.93, 8.3, 44.09], [-3.96, 8.01, 44.11], [0.39, 7.26, 43.24], [1.96, 9.8, 42.59], [1.81, 6.41, 41.78], [-1.04, 6.53, 41.79], [0.5, 8.85, 41.8], [3.47, 7.25, 40.86], [0.43, 7.27, 40.39], [2.09, 8.11, 39.46], [-4.22, 8.0, 39.45], [-1.18, 13.32, 39.44], [1.94, 9.82, 38.66], [3.5, 7.25, 37.96], [0.64, 9.08, 37.16], [1.95, 6.2, 37.15], [3.25, 9.08, 37.15], [0.4, 7.25, 36.36], [1.96, 9.82, 35.65], [-1.04, 8.0, 34.87], [0.5, 5.67, 34.87], [1.81, 8.11, 34.85], [3.47, 7.27, 33.93], [0.43, 7.25, 33.46], [0.36, 14.18, 32.52], [3.4, 8.85, 32.52], [2.09, 6.41, 32.53], [1.96, 9.82, 31.72], [3.51, 7.27, 31.03], [-1.27, 7.95, 30.19], [1.94, 8.3, 30.18], [-3.92, 8.02, 30.23], [0.45, 7.16, 29.32], [1.78, 9.77, 28.72], [1.97, 6.37, 27.97], [-1.14, 6.25, 27.88], [0.47, 8.79, 27.81], [3.51, 7.46, 27.4]], "relaxed_positions_A": [[-1.32, 9.57, 7.08], [1.18, 3.42, 7.42], [-3.4, 8.07, 7.42], [0.2, 5.74, 8.4], [0.65, 7.28, 8.68], [0.65, 4.21, 8.68], [-0.7, 11.09, 9.21], [-0.7, 8.06, 9.21], [1.59, 4.27, 10.03], [1.59, 7.21, 10.03], [-1.66, 8.02, 10.53], [-1.66, 11.13, 10.53], [-2.1, 9.57, 10.81], [-1.08, 11.76, 11.85], [3.5, 7.38, 11.85], [1.0, 5.74, 12.42], [-1.0, 9.57, 13.6], [1.08, 3.55, 14.17], [-3.5, 7.94, 14.17], [2.15, 5.74, 15.19], [1.67, 7.29, 15.48], [1.67, 4.2, 15.48], [-1.59, 11.03, 15.98], [-1.59, 8.11, 15.98], [0.7, 4.28, 16.8], [0.7, 7.21, 16.8], [-0.62, 8.03, 17.29], [-0.62, 11.11, 17.29], [-0.14, 9.57, 17.59], [-1.21, 11.76, 18.61], [3.37, 7.38, 18.61], [1.29, 5.74, 19.18], [-1.29, 9.57, 20.36], [1.19, 3.63, 20.96], [-3.36, 7.86, 20.97], [0.17, 5.85, 21.96], [0.61, 7.4, 22.23], [0.64, 4.31, 22.27], [-0.79, 11.02, 22.64], [-0.76, 8.14, 22.71], [1.64, 4.48, 23.58], [1.57, 7.45, 23.56], [-1.84, 8.18, 23.95], [-1.85, 10.96, 23.89], [-2.66, 9.56, 23.67], [-1.18, 11.05, 25.3], [3.38, 7.17, 25.42], [0.61, 6.3, 25.81], [3.26, 9.57, 7.08], [1.18, 11.08, 7.42], [1.18, 8.07, 7.42], [0.2, 13.4, 8.4], [-3.93, 7.28, 8.68], [0.65, 11.87, 8.68], [-0.7, 3.43, 9.21], [3.88, 8.06, 9.21], [1.59, 11.93, 10.03], [-2.99, 7.21, 10.03], [2.92, 8.02, 10.53], [-1.66, 3.47, 10.53], [2.48, 9.57, 10.81], [-1.08, 4.11, 11.85], [-1.08, 7.38, 11.85], [1.0, 13.4, 12.42], [-1.0, 1.91, 13.6], [1.08, 11.21, 14.17], [1.08, 7.94, 14.17], [-2.43, 5.74, 15.19], [-2.91, 7.29, 15.48], [1.67, 11.86, 15.48], [-1.59, 3.38, 15.98], [2.99, 8.11, 15.98], [0.7, 11.94, 16.8], [-3.88, 7.21, 16.8], [3.96, 8.03, 17.29], [-0.62, 3.46, 17.29], [-0.14, 1.91, 17.59], [-1.21, 4.11, 18.61], [-1.21, 7.38, 18.61], [-3.29, 5.74, 19.18], [3.29, 9.57, 20.36], [1.18, 11.14, 20.87], [1.18, 8.02, 20.9], [0.18, 13.32, 21.96], [-3.91, 7.18, 22.29], [0.6, 11.75, 22.21], [-0.66, 3.49, 22.82], [3.95, 8.02, 22.83], [1.53, 11.67, 23.54], [-2.92, 7.0, 23.6], [2.98, 8.04, 24.14], [-1.62, 3.46, 24.13], [2.74, 9.58, 24.56], [-1.25, 4.36, 25.39], [-1.2, 8.11, 25.38], [0.62, 12.81, 25.83], [0.39, 2.1, 46.67], [0.38, 9.07, 46.37], [-1.23, 11.41, 46.36], [-2.52, 8.92, 46.38], [1.92, 4.68, 45.58], [-1.1, 9.8, 45.0], [-1.32, 2.88, 44.08], [-2.65, 10.85, 44.07], [0.62, 10.56, 44.09], [0.39, 2.15, 43.22], [1.96, 4.69, 42.57], [-2.77, 8.96, 41.77], [3.54, 9.08, 41.78], [0.49, 3.74, 41.78], [-1.11, 9.8, 40.84], [0.42, 2.16, 40.37], [-2.49, 10.66, 39.45], [0.36, 10.55, 39.43], [-1.18, 8.22, 39.43], [1.93, 4.72, 38.65], [-1.09, 9.8, 37.94], [0.64, 3.97, 37.14], [-2.63, 8.75, 37.14], [-1.33, 11.62, 37.13], [0.4, 2.14, 36.34], [1.96, 4.72, 35.63], [-1.04, 2.89, 34.85], [-4.09, 8.22, 34.85], [-2.77, 10.66, 34.83], [-1.11, 9.82, 33.91], [0.42, 2.14, 33.44], [0.36, 9.07, 32.5], [-1.18, 11.4, 32.5], [-2.49, 8.96, 32.51], [1.93, 4.7, 31.72], [-1.09, 9.79, 31.04], [-1.35, 2.91, 30.2], [-2.62, 10.83, 30.2], [0.61, 10.54, 30.22], [0.4, 2.16, 29.26], [2.12, 4.6, 28.74], [-2.67, 8.91, 27.88], [3.44, 9.31, 27.9], [0.68, 3.83, 27.83], [-1.15, 9.67, 26.83], [0.39, 12.31, 46.67], [0.38, 3.96, 46.37], [-1.23, 6.3, 46.36], [2.06, 11.47, 46.38], [-2.66, 7.23, 45.58], [-1.1, 4.69, 45.0], [-1.32, 13.09, 44.08], [-2.65, 5.75, 44.07], [0.62, 5.45, 44.09], [0.39, 12.37, 43.22], [-2.62, 7.24, 42.57], [1.81, 11.51, 41.77], [-1.04, 11.63, 41.78], [0.49, 13.95, 41.78], [-1.11, 4.7, 40.84], [0.42, 12.37, 40.37], [-2.49, 5.56, 39.45], [0.36, 5.44, 39.43], [-1.18, 3.11, 39.43], [-2.65, 7.27, 38.65], [-1.09, 4.7, 37.94], [0.64, 14.18, 37.14], [1.95, 11.3, 37.14], [-1.33, 6.52, 37.13], [0.4, 12.35, 36.34], [-2.62, 7.27, 35.63], [-1.04, 13.1, 34.85], [0.49, 10.77, 34.85], [-2.77, 5.56, 34.83], [-1.11, 4.71, 33.91], [0.42, 12.35, 33.44], [0.36, 3.97, 32.5], [-1.18, 6.3, 32.5], [2.09, 11.51, 32.51], [-2.66, 7.23, 31.71], [-1.07, 4.72, 31.03], [-1.27, 13.08, 30.24], [-2.63, 5.75, 30.24], [0.67, 5.41, 30.23], [0.45, 12.4, 29.36], [-2.51, 7.27, 28.71], [1.68, 11.49, 27.91], [-0.98, 11.52, 27.92], [0.48, 14.09, 28.0], [-1.11, 4.23, 27.41], [0.39, 7.21, 46.67], [0.38, 14.17, 46.37], [3.35, 8.86, 46.36], [2.06, 6.37, 46.38], [1.92, 9.79, 45.58], [3.48, 7.25, 45.0], [-1.32, 7.99, 44.08], [1.93, 8.3, 44.07], [-3.96, 8.01, 44.09], [0.39, 7.26, 43.22], [1.96, 9.8, 42.57], [1.81, 6.4, 41.77], [-1.04, 6.52, 41.78], [0.49, 8.85, 41.78], [3.47, 7.25, 40.84], [0.42, 7.26, 40.37], [2.09, 8.11, 39.45], [-4.22, 7.99, 39.43], [-1.18, 13.32, 39.43], [1.93, 9.82, 38.65], [3.49, 7.25, 37.94], [0.64, 9.08, 37.14], [1.95, 6.2, 37.14], [3.25, 9.07, 37.13], [0.4, 7.25, 36.34], [1.96, 9.82, 35.63], [-1.04, 7.99, 34.85], [0.49, 5.66, 34.85], [1.81, 8.11, 34.83], [3.47, 7.27, 33.91], [0.42, 7.25, 33.44], [0.36, 14.18, 32.5], [3.4, 8.85, 32.5], [2.09, 6.4, 32.51], [1.96, 9.81, 31.71], [3.51, 7.27, 31.02], [-1.26, 7.95, 30.17], [1.94, 8.29, 30.16], [-3.91, 8.02, 30.21], [0.46, 7.15, 29.3], [1.77, 9.76, 28.71], [1.97, 6.37, 27.96], [-1.14, 6.25, 27.86], [0.47, 8.79, 27.78], [3.51, 7.47, 27.4]], "largest_force_eV_per_A": 0.073}, "notes_on_the_results": {"warnings": ["Alone, the slab of Mg₄Nb₂O₉ has rearranged, moving an atom of Mg by 1.6 Å. Its bare levels are that slab's, and the work is measured against it."]}, "run_times": ["structure search with the learned potential PET-MAD and D3 (231 atoms): 1,053 s on 16 vCPUs (AMD EPYC).", "r²SCAN+rVV10 potentials and edges of a bulk crystal in our DFT code, 2 runs (30 to 32 atoms): 8 to 9 s each on 16 vCPUs (AMD EPYC).", "HSE06 band edges of a bulk crystal in our DFT code, 2 runs (30 to 32 atoms): 11 to 20 s each on 60 vCPUs (AMD EPYC, Intel Xeon).", "r²SCAN+rVV10 relaxation of a slab in our DFT code, 3 runs (96 to 231 atoms): 89 to 916 s each on 16 vCPUs (Intel Xeon).", "r²SCAN+rVV10 single point of a slab in our DFT code, 3 runs (96 to 231 atoms): 99 to 1,351 s each on 16 vCPUs (Intel Xeon)."]}